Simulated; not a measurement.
{"material": "Pnnm NiSb₂(010) on Pnma CaSc₂O₄(001)", "family": "metals on semiconductors and insulators", "design": {"substrate": "CaSc2O4", "film": "NiSb2", "fit": 1}, "method": "One abrupt interface between two stoichiometric slabs in vacuum, at 0 K, with the film strained to the substrate. Indices are on the axes of each space group's standard setting. Each crystal was relaxed beforehand in r²SCAN+rVV10 in VASP. The learned potential PET-MAD ranked its faces and endings, and with D3 chose the arrangement, and but for magnetic metals and some other magnets set the film's thinning and inner displacements and each slab's far face, which DFT holds as they are. r²SCAN+rVV10 in our DFT code (PAW, 480 eV, dipole correction) relaxed up to 6 Å on each side of the interface, and the same atoms of each slab alone, for up to three pairs of endings. The values are those of the pair with the highest work of separation less the cost of its two cuts, which is the potential's less what the bare slabs gain in DFT. Band edges are those of the unstrained bulk crystals in HSE06, plus any spin–orbit shift from r²SCAN in VASP, lined up by the atoms' potentials in each slab's middle, and followed to the interface along any field there.", "check_against_measurements": {"summary": "The barriers were compared with published measurements on 249 pairs, whatever face was measured and with a pair's two barriers related by its measured gap, and were 0.45 eV off for electrons and 0.53 for holes (root mean square), with the largest misses on wide gaps. Their differences between two substrates under one metal beat predicting none, though for electrons only narrowly without the gaps of over 5 eV, but those between two metals on one substrate didn't: they were 0.44 eV off against 0.38, though 70% of those measured at 0.2 eV or more had the right sign. The works were compared with those of 62 pairs, mostly from liquid drops on ceramics or glass and then raised by 28% (the median by which the solid metals' calculated surface energies exceed their liquids' measured surface tensions), and were 0.76 J/m² too high on average, most of all on nitrides, SiC and diamond, and their differences were worse than predicting none (1.04 against 0.54 J/m²). The dipole is unchecked. Where two metals' barriers were calculated to differ by 0.65 eV or more, the measured difference was typically a third of that, so a ranking of metals is the calculation's, and may not hold in real contacts. The 25 electron barriers that were calculated at 0.6 eV or less, with 1.5 eV or more for holes, were 0.5 eV too low on average. About a fifth of the library was added after this comparison: most of its magnets, ordered alloys and semimetals, every crystal of over 24 atoms, and those with Pr, Nd or a noble gas. Eleven electron barriers with those metals, seven of them Cr's, were then 0.77 eV off, or 0.43 without Cr on BN, which was 2.2 eV too low. Three more were stopped unfinished.", "properties": {"electron barrier": {"bar": "missed, with an error in a change of substrate of 0.63 eV, against a bar of 0.40 and 1.31 for predicting no change", "least_change_taken_as_resolved": "0.65 eV"}, "hole barrier": {"bar": "missed, with an error in a change of substrate of 0.80 eV, against a bar of 0.40 and 1.71 for predicting no change", "least_change_taken_as_resolved": "0.8 eV"}}, "failed": {"a barrier's change between two metals on one substrate": "an error of 0.44 eV, against a bar of 0.40 and 0.38 for predicting no change", "work of separation": "an error in a change of 1.04 J/m², against a bar of 0.45 and 0.54 for predicting no change"}}, "known_limit": "Against measurements of liquid metals on crystals with a gap, this method's works of separation did worse than predicting no change. They are those of ideal, clean faces, and can be many times the measured ones, above all on diamond, SiC and nitrides.", "warnings": ["Only those faces of CaSc₂O₄ that have small cells were tried, so it may have one of lower energy.", "Nothing tests how far the two crystals would react in time, or whether this interface could be grown. Other faces, endings or oxygen contents can give very different values."], "substrate": {"formula": "CaSc2O4", "space_group": "Pnma", "lattice_lengths_A": [9.422, 3.139, 11.103], "face": "(001)", "cells_in_the_ending": 1, "outer_planes_before_relaxing": "O, CaO at 0.6 Å, Sc₂ at 1.2 Å, O at 1.6 Å", "on_the_relaxed_bare_face": "each element's outermost atom lies at a depth of 0.0 Å for O, 0.8 Å for Ca and 0.9 Å for Sc", "hse06_gap_eV": 5.2, "r2scan_rvv10_gap_without_spin_orbit_coupling_eV": 3.99, "spin_orbit_coupling_included": false, "bare_ionisation_energy_eV": 6.77, "bare_electron_affinity_eV": 1.58}, "film": {"formula": "NiSb2", "space_group": "Pnnm", "lattice_lengths_A": [5.172, 6.294, 3.848], "face": "(010)", "cells_in_the_ending": 1, "outer_planes_before_relaxing": "Sb, Ni at 0.9 Å, Sb at 1.8 Å", "on_the_relaxed_bare_face": "each element's outermost atom lies at a depth of 0.0 Å for Sb and 1.1 Å for Ni", "note": "The lattice lengths are the unstrained crystal's, and the bare levels the strained film's.", "bare_work_function_eV": 4.72}, "fit": "3 cells of NiSb₂(010) on 2 of CaSc₂O₄(001), with [101] along [010], in 59.2 Å² and 148 atoms; the film is strained by +2.8% and −3.6% in the plane and +0.4% along its normal", "values": {"electron_barrier_eV": 2.25, "hole_barrier_eV": 2.94, "work_of_separation_J_per_m2": 0.78, "shortest_distance_across_A": 2.05, "interface_dipole_eV": 0.89}, "standard_errors": {}, "definitions": {"electron_barrier_eV": "The substrate's conduction edge less the Fermi level.", "hole_barrier_eV": "The Fermi level less the substrate's valence edge.", "work_of_separation_J_per_m2": "The energy to part the interface into two relaxed slabs, with the film still strained.", "shortest_distance_across_A": "The shortest distance between an atom of the substrate and one of the film.", "interface_dipole_eV": "How far joining raises the film's levels against the substrate's, from where a common vacuum level puts them."}, "search": ["the learned potential PET-MAD, with D3's dispersion, relaxed 32 placings, and has a work of separation of 0.88 J/m² for this one", "CaSc₂O₄ ends, before relaxing and in one cell of its face, in O, CaO at 0.6 Å, Sc₂ at 1.2 Å, O at 1.6 Å", "NiSb₂ ends, before relaxing and in one cell of its face, in Sb, Ni at 0.9 Å, Sb at 1.8 Å"], "other_endings": [], "bonding": "shortest distance across 2.05 Å (Sb–O, the film's atom first); contacts within 1.17 times their covalent radii and 0.7 Å of both atoms' shortest: Sb–O 1.7 per nm² at 2.05 Å, Sb–Sc 1.7 per nm² at 3.15 Å, Sb–Ca 3.4 per nm² at 3.25–3.26 Å", "structure": {"cell_A": [[6.279, 0.0, 0.0], [0.0, 9.422, 0.0], [0.0, 0.0, 48.0]], "symbols": "O O Ca Sc Sc O O O O Sc Sc Ca O O O O Ca Sc Sc O O O O Sc Sc Ca O O O O Ca Sc Sc O O O O Sc Sc Ca O O O O Ca Sc Sc O O O O Sc Sc Ca O O O O Ca Sc Sc O O O O Sc Sc Ca O O O O Ca Sc Sc O O O O Sc Sc Ca O O O O Ca Sc Sc O O O O Sc Sc Ca O O O O Ca Sc Sc O O O O Sc Sc Ca O O Sb Ni Sb Sb Ni Sb Sb Ni Sb Sb Ni Sb Sb Ni Sb Sb Ni Sb Sb Ni Sb Sb Ni Sb Sb Ni Sb Sb Ni Sb Sb Ni Sb Sb Ni Sb", "substrate_atoms": 112, "positions_from_the_learned_potential_A": [[2.36, 0.22, 6.81], [0.79, 6.76, 7.39], [2.36, 2.31, 7.56], [2.36, 5.64, 7.87], [0.79, 8.82, 7.72], [0.79, 4.05, 7.92], [0.79, 1.34, 8.91], [2.36, 8.34, 9.34], [2.36, 5.46, 9.86], [2.36, 0.75, 10.26], [0.79, 4.04, 10.27], [0.78, 7.19, 10.65], [2.36, 2.82, 10.95], [0.79, 0.24, 11.47], [0.78, 4.91, 12.16], [2.35, 7.46, 12.64], [0.78, 2.41, 12.86], [0.78, 8.75, 13.31], [2.35, 5.46, 13.37], [2.35, 0.75, 13.71], [2.35, 3.54, 14.3], [0.78, 5.88, 14.82], [0.78, 8.67, 15.4], [0.78, 3.96, 15.75], [2.35, 0.67, 15.8], [2.35, 7.01, 16.26], [0.78, 1.96, 16.47], [2.35, 4.51, 16.96], [2.35, 9.23, 17.71], [0.78, 6.67, 18.19], [2.35, 2.3, 18.41], [2.35, 5.38, 18.86], [0.78, 8.67, 18.92], [0.78, 3.96, 19.27], [0.78, 1.17, 19.85], [2.35, 8.25, 20.37], [2.35, 5.47, 20.95], [2.35, 0.75, 21.3], [0.78, 4.04, 21.36], [0.78, 7.12, 21.81], [2.35, 2.75, 22.03], [0.78, 0.2, 22.51], [0.78, 4.95, 23.22], [2.35, 7.5, 23.74], [0.78, 2.43, 23.99], [0.78, 8.75, 24.41], [2.35, 5.46, 24.41], [2.35, 0.75, 24.78], [2.36, 3.62, 25.34], [0.8, 5.96, 25.83], [0.8, 8.7, 26.68], [0.73, 4.02, 26.81], [2.36, 0.84, 26.78], [2.36, 7.01, 27.2], [0.79, 2.02, 27.1], [2.32, 4.72, 28.02], [5.5, 0.22, 6.81], [3.93, 6.76, 7.39], [5.5, 2.31, 7.56], [5.5, 5.64, 7.87], [3.93, 8.82, 7.72], [3.93, 4.05, 7.92], [3.93, 1.34, 8.91], [5.49, 8.34, 9.34], [5.5, 5.46, 9.86], [5.5, 0.75, 10.26], [3.93, 4.04, 10.27], [3.92, 7.19, 10.65], [5.49, 2.82, 10.95], [3.93, 0.24, 11.47], [3.92, 4.91, 12.16], [5.49, 7.46, 12.64], [3.92, 2.41, 12.86], [3.92, 8.75, 13.31], [5.49, 5.46, 13.37], [5.49, 0.75, 13.71], [5.49, 3.54, 14.3], [3.92, 5.88, 14.82], [3.92, 8.67, 15.4], [3.92, 3.96, 15.75], [5.49, 0.67, 15.8], [5.49, 7.01, 16.26], [3.92, 1.96, 16.47], [5.49, 4.51, 16.96], [5.49, 9.23, 17.71], [3.92, 6.67, 18.19], [5.49, 2.3, 18.41], [5.49, 5.38, 18.86], [3.92, 8.67, 18.92], [3.92, 3.96, 19.27], [3.92, 1.17, 19.85], [5.49, 8.25, 20.37], [5.49, 5.47, 20.95], [5.49, 0.75, 21.3], [3.92, 4.04, 21.36], [3.92, 7.12, 21.81], [5.49, 2.75, 22.03], [3.92, 0.2, 22.51], [3.92, 4.95, 23.22], [5.49, 7.49, 23.75], [3.92, 2.44, 23.98], [3.93, 8.75, 24.41], [5.49, 5.47, 24.4], [5.5, 0.74, 24.81], [5.48, 3.62, 25.32], [3.91, 5.95, 25.85], [3.91, 8.71, 26.58], [3.96, 4.01, 26.87], [5.5, 0.8, 26.84], [5.49, 6.94, 27.21], [3.93, 2.0, 27.23], [5.5, 4.75, 27.89], [0.71, 7.86, 41.19], [0.75, 0.7, 40.06], [4.66, 0.05, 39.54], [1.67, 9.35, 37.94], [3.92, 0.66, 37.09], [6.18, 1.39, 36.22], [0.95, 7.66, 34.83], [0.77, 0.66, 33.97], [4.8, 9.34, 33.16], [1.5, 9.41, 31.57], [3.85, 0.63, 31.03], [5.94, 1.44, 29.92], [2.8, 1.58, 41.19], [2.84, 3.84, 40.06], [0.47, 3.19, 39.54], [3.76, 3.07, 37.94], [6.01, 3.8, 37.09], [1.99, 4.53, 36.22], [3.02, 1.4, 34.85], [2.88, 3.8, 33.93], [0.62, 3.07, 33.08], [3.74, 3.07, 31.56], [6.01, 3.8, 30.88], [1.89, 4.69, 30.03], [4.89, 4.72, 41.19], [4.93, 6.98, 40.06], [2.56, 6.33, 39.54], [5.85, 6.21, 37.94], [1.83, 6.94, 37.09], [4.08, 7.67, 36.22], [5.14, 4.52, 34.82], [4.97, 6.93, 33.95], [2.71, 6.21, 33.11], [5.76, 6.29, 31.56], [1.83, 6.99, 30.92], [3.98, 7.83, 29.92]], "relaxed_positions_A": [[2.36, 0.22, 6.81], [0.79, 6.76, 7.39], [2.36, 2.31, 7.56], [2.36, 5.64, 7.87], [0.79, 8.82, 7.72], [0.79, 4.05, 7.92], [0.79, 1.34, 8.91], [2.36, 8.34, 9.34], [2.36, 5.46, 9.86], [2.36, 0.75, 10.26], [0.79, 4.04, 10.27], [0.78, 7.19, 10.65], [2.36, 2.82, 10.95], [0.79, 0.24, 11.47], [0.78, 4.91, 12.16], [2.35, 7.46, 12.64], [0.78, 2.41, 12.86], [0.78, 8.75, 13.31], [2.35, 5.46, 13.37], [2.35, 0.75, 13.71], [2.35, 3.54, 14.3], [0.78, 5.88, 14.82], [0.78, 8.67, 15.4], [0.78, 3.96, 15.75], [2.35, 0.67, 15.8], [2.35, 7.01, 16.26], [0.78, 1.96, 16.47], [2.35, 4.51, 16.96], [2.35, 9.23, 17.71], [0.78, 6.67, 18.19], [2.35, 2.3, 18.41], [2.35, 5.38, 18.86], [0.78, 8.67, 18.92], [0.78, 3.96, 19.27], [0.78, 1.17, 19.85], [2.35, 8.25, 20.37], [2.35, 5.47, 20.95], [2.35, 0.75, 21.3], [0.78, 4.04, 21.36], [0.78, 7.12, 21.81], [2.35, 2.75, 22.03], [0.78, 0.2, 22.51], [0.78, 4.95, 23.21], [2.36, 7.5, 23.74], [0.79, 2.43, 24.0], [0.79, 8.76, 24.41], [2.36, 5.47, 24.41], [2.36, 0.76, 24.78], [2.37, 3.63, 25.33], [0.8, 5.96, 25.83], [0.81, 8.7, 26.65], [0.73, 4.02, 26.8], [2.38, 0.83, 26.78], [2.37, 7.0, 27.2], [0.81, 2.01, 27.04], [2.32, 4.71, 28.04], [5.5, 0.22, 6.81], [3.93, 6.76, 7.39], [5.5, 2.31, 7.56], [5.5, 5.64, 7.87], [3.93, 8.82, 7.72], [3.93, 4.05, 7.92], [3.93, 1.34, 8.91], [5.49, 8.34, 9.34], [5.5, 5.46, 9.86], [5.5, 0.75, 10.26], [3.93, 4.04, 10.27], [3.92, 7.19, 10.65], [5.49, 2.82, 10.95], [3.93, 0.24, 11.47], [3.92, 4.91, 12.16], [5.49, 7.46, 12.64], [3.92, 2.41, 12.86], [3.92, 8.75, 13.31], [5.49, 5.46, 13.37], [5.49, 0.75, 13.71], [5.49, 3.54, 14.3], [3.92, 5.88, 14.82], [3.92, 8.67, 15.4], [3.92, 3.96, 15.75], [5.49, 0.67, 15.8], [5.49, 7.01, 16.26], [3.92, 1.96, 16.47], [5.49, 4.51, 16.96], [5.49, 9.23, 17.71], [3.92, 6.67, 18.19], [5.49, 2.3, 18.41], [5.49, 5.38, 18.86], [3.92, 8.67, 18.92], [3.92, 3.96, 19.27], [3.92, 1.17, 19.85], [5.49, 8.25, 20.37], [5.49, 5.47, 20.95], [5.49, 0.75, 21.3], [3.92, 4.04, 21.36], [3.92, 7.12, 21.81], [5.49, 2.75, 22.03], [3.92, 0.2, 22.51], [3.93, 4.96, 23.21], [5.5, 7.5, 23.74], [3.93, 2.44, 23.99], [3.93, 8.76, 24.41], [5.49, 5.48, 24.4], [5.51, 0.74, 24.8], [5.48, 3.62, 25.32], [3.91, 5.95, 25.85], [3.92, 8.71, 26.56], [3.96, 4.01, 26.86], [5.51, 0.8, 26.84], [5.49, 6.95, 27.23], [3.94, 2.0, 27.2], [5.51, 4.76, 27.87], [0.67, 7.82, 41.27], [0.71, 0.66, 40.14], [4.62, 0.0, 39.61], [1.63, 9.31, 38.01], [3.88, 0.62, 37.17], [6.14, 1.35, 36.29], [0.92, 7.62, 34.91], [0.73, 0.62, 34.05], [4.77, 9.28, 33.21], [1.46, 9.4, 31.64], [3.79, 0.61, 31.09], [5.88, 1.38, 29.92], [2.76, 1.54, 41.27], [2.8, 3.8, 40.14], [0.43, 3.14, 39.61], [3.72, 3.03, 38.01], [5.97, 3.76, 37.17], [1.95, 4.49, 36.29], [2.99, 1.35, 34.92], [2.85, 3.76, 34.01], [0.6, 3.01, 33.13], [3.69, 3.05, 31.63], [5.97, 3.75, 30.92], [1.83, 4.7, 30.03], [4.86, 4.68, 41.27], [4.9, 6.94, 40.14], [2.53, 6.28, 39.61], [5.82, 6.17, 38.01], [1.79, 6.9, 37.17], [4.05, 7.63, 36.29], [5.12, 4.46, 34.89], [4.94, 6.87, 34.04], [2.69, 6.17, 33.16], [5.74, 6.25, 31.64], [1.79, 6.98, 30.98], [3.93, 7.81, 29.94]], "largest_force_eV_per_A": 0.06}, "run_times": ["structure search with the learned potential PET-MAD and D3 (148 atoms): 182 s on 16 vCPUs (AMD EPYC).", "r²SCAN+rVV10 potentials and edges of a bulk crystal in our DFT code (28 atoms): 17 s on 16 vCPUs (Intel Xeon).", "HSE06 band edges of a bulk crystal in our DFT code (28 atoms): 17 s on 60 vCPUs (AMD EPYC).", "r²SCAN+rVV10 relaxation of a slab in our DFT code, 3 runs (36 to 148 atoms): 94 to 548 s each on 16 vCPUs (AMD EPYC, Intel Xeon).", "r²SCAN+rVV10 single point of a slab in our DFT code, 3 runs (36 to 148 atoms): 62 to 445 s each on 16 vCPUs (AMD EPYC, Intel Xeon)."]}